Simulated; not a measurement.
{"formula": "Mn17S18", "space_group": "R-3m", "property": "magnetic ground state among collinear orders", "method": {"name": "r²SCAN", "program": "dft", "known_error": "On metals of V to Ni other than oxides and halides in our tests, it told rightly whether a magnet has a net moment or is an antiferromagnet in 82 of 96, made strong magnets' net moments 14% too large on average, and gave moments to 13 of 22 that have no magnetic order. Its competing phases and elements may have used any of our builds. Put on one zero, their energies agreed within 0.13 meV per atom in nine of ten, but about one magnetic run in fifty ended in another state."}, "notes": ["The moments are spins alone, and a site's is that within a sphere whose radius is about 0.4 of its atom's shortest bond.", "A label such as Mn1 counts that element's sites, in the structure's order.", "The polarisation is averaged over about 0.1 eV.", "Moments that are too large can reverse the polarisation's sign, as they do in iron.", "In our tests r²SCAN made most magnetic metals' net moments too large, a few by over half. A weak moment can be several times too large, and even a large one may not be real.", "Without a U, r²SCAN can turn an insulating sulfide or selenide with moments into a metal, as r²SCAN did GaV₄S₈ in our tests, though most such metals had no gap in HSE06 either.", "r²SCAN's large moments on Mn made several metals' volumes over 5% too large in our tests."], "caution": "Some of these results are doubtful; see the notes after them.", "values": {"magnetic_order": "ferrimagnetic", "kind_of_order_is_decided_in_this_method": true, "net_moment_μB_per_formula_unit": 3.51, "magnetisation_T": 0.068, "site_moments_μB": {"Mn1": 4.19, "Mn2": -4.19, "Mn3": 4.16, "Mn4": 4.08, "Mn5": -4.18}, "spin_polarisation_at_fermi_level_percent": 48, "list_of_orders": [{"order": "the ground state's order (spins opposed in all of the Mn4–Mn5 pairs at 3.06 Å, all of the Mn1–Mn2 pairs at 3.16 Å, all of the Mn2–Mn3 pairs at 3.26 Å, all of the Mn2–Mn4 pairs at 4.71 Å, all of the Mn4–Mn5 pairs at 4.72 Å and all at 4.77 Å)", "energy_meV_per_magnetic_atom": -130}, {"order": "spins opposed in all of the Mn4–Mn5 pairs at 3.06 Å, none of the Mn1–Mn2 pairs at 3.16 Å, all of the Mn2–Mn3 pairs at 3.26 Å, all of the Mn2–Mn4 pairs at 4.71 Å, all of the Mn4–Mn5 pairs at 4.72 Å and all at 4.77 Å", "energy_meV_per_magnetic_atom": -121}, {"order": "spins opposed in all of the Mn4–Mn5 pairs at 3.06 Å, none of the Mn1–Mn2 pairs at 3.16 Å, none of the Mn2–Mn3 pairs at 3.26 Å, none of the Mn2–Mn4 pairs at 4.71 Å, all of the Mn4–Mn5 pairs at 4.72 Å and all at 4.77 Å", "energy_meV_per_magnetic_atom": -119}, {"order": "parallel spins", "energy_meV_per_magnetic_atom": 0}]}, "structure": {"cell": {"a": 10.772, "c": 17.942}, "sites": [["Mn", "3a", 0, 0, 0], ["Mn", "6c", 0, 0, 0.1708], ["Mn", "6c", 0, 0, 0.3441], ["Mn", "18f", 0.3283, 0, 0], ["Mn", "18g", 0.3269, 0, 0.5], ["S", "18h", 0.1115, 0.8885, 0.252], ["S", "18h", 0.1142, 0.8858, 0.5863], ["S", "18h", 0.1101, 0.8899, 0.9148]], "relaxed_in": "r²SCAN", "starting_structure": "a guess, made by putting other elements into another crystal's structure, and relaxing or resizing it with learned potentials"}, "ground_state": {"method": "r²SCAN", "program": "dft", "energy_above_hull_meV_per_atom": 41}, "notes_on_the_results": {"notes": ["By their coarse meshes of k-points, the list's energies can be several meV off.", "Spins are opposed in all of the Mn4–Mn5 pairs at 2.99 Å and in all of the Mn1–Mn2 pairs at 3.07 Å.", "This is the lowest state found from 84 collinear starts. The list's distances and energies, per Mn, are from rougher runs with fewer k-points, on the structure relaxed from parallel spins. With the two compared states relaxed and with the full k-points, this state lies 155 meV per Mn below parallel spins. The list leaves out further states, from −118 up.", "The ground state's Fermi level lies about 0.4 eV below a gap of about 0.9 eV, with 2 holes between them for every 35 atoms. It isn't a half-metal: the minority spin has a gap of 1.09 eV, but the Fermi level lies 0.25 eV below it."]}}